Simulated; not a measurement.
{"property": "energy of slip along a plane", "host": "Ag", "host_structure": "fcc", "slip": "slip by 1/6[1 1 -2] on (1 1 1)", "condition": "+3% of normal strain", "series": ["The slip by 1/6[1 1 -2] on (1 1 1) in fcc Ag, by normal strain"], "definition": "It's the generalised stacking-fault energy: the excess over the perfect crystal, for each unit of area, as the crystal above a plane slips on that below. Its highest value is the unstable fault energy, and isn't a dislocation's Peierls barrier. On the straight path the atoms and the cell relax only along the normal. No atom relaxes along the vector, and the plane keeps its smallest cell, so a lower route may exist. The strain lies along the normal, with the plane's lattice held. Every functional's energy is at r²SCAN's constant normal stress, and counts the work done against that, which is most of the strain's effect, so their agreement on it says little.", "method": "r²SCAN, with plane waves and PAW, in a leaning periodic cell of 9 atoms with no vacuum, and one slip plane in its 22 Å. The learned potential PET-MAD mapped 77 shifts, up to 0.6 Å to either side of the straight path, in the unstrained neutral crystal. It found no route over 4% lower, and r²SCAN's top fell by under 2% when it was shaken and freed sideways. The plane waves faded out smoothly about a cutoff of 420 eV, with Gaussian smearing of 0.2 eV, and energies are taken to zero width. It was relaxed on 16×16×2 k-points, and its energy is on 30×30×4. The DFT code's search for lower electronic states ran on each final structure, and included magnetic ones. PBEsol, RPBE and LDA repeated the highest points and the end as single points on r²SCAN's structures, at 330, 330 and 330 eV. The structures were scaled by 0.988 for PBEsol, 1.026 for RPBE and 0.975 for LDA, which brings the pure host to that functional's own volume. There is no spin–orbit coupling, and no vibration or temperature. Neighbours are listed out to 3.54 Å, or to 1.22 times the nearest one's distance if that is more.", "known_errors": "The energy of slip hasn't been checked against measurements. Cells half as long again moved six curves' tops by 0.3% on average. A search on a wider grid, with about four times the points, found no lower unbroken path for any of 20 curves drawn at random. The effect of strain or of carriers hasn't been checked against measurements.", "geometry_r2SCAN": {"vector_in_the_printed_cells_ang": [1.451, 0.838, 0.0], "its_length_ang": 1.676, "gap_between_the_atomic_planes_ang": 2.441}, "straight_path": {"highest_energy_mJ_per_m2": {"r2SCAN": 74.9, "PBEsol": 92.8, "RPBE": 53.9, "LDA": 103}, "its_share_of_the_vector": 0.52, "steepest_slope_r2SCAN_GPa": 1.35, "curve_r2SCAN": {"share_of_the_vector": [0.1, 0.2, 0.3, 0.4, 0.5, 0.52, 0.6, 0.7, 0.8, 0.9, 1.0], "energy_mJ_per_m2": [9.5, 30.2, 51.8, 67.8, 74.8, 74.9, 71.5, 58.9, 40.2, 21.6, 13.1], "restoring_stress_GPa": [1.02, 1.33, 1.15, 0.68, 0.1, -0.03, -0.5, -0.98, -1.19, -0.94, 0.0], "expansion_along_the_normal_ang": [0.03, 0.05, 0.06, 0.07, 0.07, 0.06, 0.05, 0.03], "shortest_distance_across_the_plane_ang": ["Ag–Ag 2.92", "Ag–Ag 2.91", "Ag–Ag 2.90", "Ag–Ag 2.90", "Ag–Ag 2.90", "Ag–Ag 2.90", "Ag–Ag 2.90", "Ag–Ag 2.90", "Ag–Ag 2.91", "Ag–Ag 2.93", "Ag–Ag 2.96"]}, "at_the_highest_point_r2SCAN": {"on_the_coarser_mesh_mJ_per_m2": 70.4, "nearest_inequivalent_atoms": [{"element": "Ag", "height_ang": -3.7, "neighbours_ang": "6 Ag at 2.903, 6 Ag at 2.962", "bader_charge_e": 0.0}, {"element": "Ag", "height_ang": -1.25, "neighbours_ang": "8 Ag at 2.902, 3 Ag at 2.963, 1 Ag at 3.528", "bader_charge_e": 0.0}], "cell_ang": [[2.903, 0.0, 0.0], [1.451, 2.514, 0.0], [0.755, 0.436, 22.038]], "atoms_ang": ["Ag 1.451 0.838 1.182", "Ag 2.903 1.676 3.623", "Ag 4.354 2.514 6.063", "Ag 1.451 0.838 8.506", "Ag 3.657 2.112 11.015", "Ag 0.755 0.436 13.458", "Ag 2.206 1.274 15.899", "Ag 3.657 2.112 18.339", "Ag 0.755 0.436 20.780"]}}, "energy_at_the_straight_path's_end_mJ_per_m2": {"r2SCAN": 13.1, "PBEsol": 17.3, "LDA": 19.3}, "perfect_crystal_r2SCAN": {"space_group": "Fm-3m (225)", "unstrained_cell_to_which_the_indices_refer": {"a_ang": 4.105, "b_ang": 4.105, "c_ang": 4.105, "alpha": 90.0, "beta": 90.0, "gamma": 90.0}, "bulk_modulus_at_fixed_shape_and_sites_GPa": 103, "stress_xx_yy_zz_GPa_tension_positive": [1.9, 1.9, 4.2], "atoms": [{"element": "Ag", "neighbours_ang": "6 Ag at 2.903, 6 Ag at 2.961", "bader_charge_e": 0.0}]}, "run_times": ["r²SCAN relaxation of the perfect crystal, in the DFT code (1 atoms): 11 s on 8 vCPUs (AMD EPYC).", "a search of paths of slip on the learned potential PET-MAD (5 atoms): 26 s on 16 vCPUs (Intel Xeon).", "r²SCAN single points of the perfect crystal, in the DFT code (9 atoms): 52 s on 8 vCPUs (AMD EPYC).", "r²SCAN relaxations and single points along a slip, in the DFT code, 2 runs (9 atoms): 443 to 3,535 s each on 16 vCPUs (Intel Xeon).", "r²SCAN relaxations and single points along a slip, in the DFT code, in which at least one calculation stopped for want of memory (9 atoms): 845 s on 16 vCPUs (Intel Xeon).", "PBEsol search for the perfect crystal's volume, in the DFT code (1 atoms): 5 s on 8 vCPUs (AMD EPYC).", "PBEsol single points on r²SCAN's structures, in the DFT code (9 atoms): 190 s on 16 vCPUs (Intel Xeon).", "RPBE search for the perfect crystal's volume, in the DFT code (1 atoms): 6 s on 8 vCPUs (AMD EPYC).", "RPBE single points on r²SCAN's structures, in the DFT code (9 atoms): 299 s on 16 vCPUs (Intel Xeon).", "LDA search for the perfect crystal's volume, in the DFT code (1 atoms): 4 s on 8 vCPUs (AMD EPYC).", "LDA single points on r²SCAN's structures, in the DFT code (9 atoms): 253 s on 16 vCPUs (Intel Xeon)."]}